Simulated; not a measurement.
{"material": "Pnma MoO₃(100) on Pnnm CaCl₂(110)", "family": "junctions of semiconductors and insulators", "design": {"substrate": "CaCl2", "film": "MoO3", "fit": 1}, "method": "One abrupt interface between two stoichiometric slabs in vacuum, at 0 K, with the film strained to the substrate. Indices are on the axes of each space group's standard setting. Each crystal was relaxed beforehand in r²SCAN+rVV10 in VASP. The learned potential PET-MAD ranked its faces and endings, and with D3 chose the arrangement, and but for magnetic metals and some other magnets set the film's thinning and inner displacements and each slab's far face, which DFT holds as they are. r²SCAN+rVV10 in our DFT code (PAW, 480 eV, dipole correction) relaxed up to 6 Å on each side of the interface, and the same atoms of each slab alone, for up to three pairs of endings. The values are those of the pair with the highest work of separation less the cost of its two cuts, which is the potential's less what the bare slabs gain in DFT. Band edges are those of the unstrained bulk crystals in HSE06, plus any spin–orbit shift from r²SCAN in VASP, lined up by the atoms' potentials in each slab's middle, and followed to the interface along any field there.", "check_against_measurements": {"summary": "The valence offsets were compared with published measurements on 103 pairs, whatever face was measured, and the conduction offsets on 40, many of them derived from measured gaps. They were 0.91 and 0.93 eV off (root mean square). Half of the valence offsets were within 0.38 eV, but 19 missed by over 1 eV, and the worst by 3.9 eV. Sorted afterwards, those with a face that is said to be made neutral by a partly filled plane, or with a warning of a field, did no better than predicting no change, and those with a gap of over 6 eV were about 1.2 eV off. The work and the dipole are unchecked. About a fifth of the library was added after this comparison: most of its magnets, ordered alloys and semimetals, every crystal of over 24 atoms, and those with Pr, Nd or a noble gas.", "properties": {"valence offset": {"bar": "missed, with a mean error in a change of 0.92 eV, against a bar of 0.35 and 1.76 for predicting no change", "least_change_taken_as_resolved": "0.95 eV"}, "conduction offset": {"bar": "missed, with a mean error in a change of 0.70 eV, against a bar of 0.35 and 1.42 for predicting no change", "least_change_taken_as_resolved": "0.95 eV"}}}, "warnings": ["Nothing tests how far the two crystals would react in time, or whether this interface could be grown. Other faces, endings or oxygen contents can give very different values."], "caution": "Some of these results are doubtful; see the notes after them.", "substrate": {"formula": "CaCl2", "space_group": "Pnnm", "lattice_lengths_A": [6.204, 6.471, 4.142], "face": "(110)", "cells_in_the_ending": 1, "outer_planes_before_relaxing": "Cl, Ca₂Cl at 1.7 Å, Cl at 2.1 Å", "on_the_relaxed_bare_face": "each element's outermost atom lies at a depth of 0.0 Å for Cl and 1.7 Å for Ca", "hse06_gap_eV": 7.04, "r2scan_rvv10_gap_without_spin_orbit_coupling_eV": 6.0, "spin_orbit_coupling_included": false, "bare_ionisation_energy_eV": 8.57, "bare_electron_affinity_eV": 1.53}, "film": {"formula": "MoO3", "space_group": "Pnma", "lattice_lengths_A": [13.616, 3.687, 3.901], "face": "(100)", "cells_in_the_ending": 1, "outer_planes_before_relaxing": "O, MoO at 1.8 Å, O at 2.2 Å", "on_the_relaxed_bare_face": "each element's outermost atom lies at a depth of 0.0 Å for O and 1.7 Å for Mo", "note": "The lattice lengths are the unstrained crystal's, and the bare levels the strained film's.", "hse06_gap_eV": 3.2, "r2scan_rvv10_gap_without_spin_orbit_coupling_eV": 2.25, "spin_orbit_coupling_included": true, "bare_ionisation_energy_eV": 9.55, "bare_electron_affinity_eV": 6.35}, "fit": "5 cells of MoO₃(100) on 2 of CaCl₂(110), with [02-1] along [001], in 74.3 Å² and 180 atoms; the film is strained by +4.9% and −1.6% in the plane and −1.7% along its normal", "values": {"valence_offset_eV": -1.54, "conduction_offset_eV": -5.38, "work_of_separation_J_per_m2": 0.3, "shortest_distance_across_A": 2.45, "interface_dipole_eV": -0.57, "alignment": "staggered (type II), with the lower conduction edge in MoO₃ and the higher valence edge in CaCl₂"}, "standard_errors": {}, "definitions": {"valence_offset_eV": "The film's valence edge less the substrate's.", "conduction_offset_eV": "The film's conduction edge less the substrate's.", "work_of_separation_J_per_m2": "The energy to part the interface into two relaxed slabs, with the film still strained.", "shortest_distance_across_A": "The shortest distance between an atom of the substrate and one of the film.", "interface_dipole_eV": "How far joining raises the film's levels against the substrate's, from where a common vacuum level puts them."}, "search": ["the learned potential PET-MAD, with D3's dispersion, relaxed 32 placings, and has a work of separation of 0.41 J/m² for this one", "CaCl₂ ends, before relaxing and in one cell of its face, in Cl, Ca₂Cl at 1.7 Å, Cl at 2.1 Å", "MoO₃ ends, before relaxing and in one cell of its face, in O, MoO at 1.8 Å, O at 2.2 Å"], "other_endings": [], "bonding": "shortest distance across 2.45 Å (O–Ca, the film's atom first); contacts within 1.17 times their covalent radii and 0.7 Å of both atoms' shortest: O–Ca 4.0 per nm² at 2.45–2.68 Å", "structure": {"cell_A": [[8.285, 0.0, 0.0], [0.0, 8.964, 0.0], [0.0, 0.0, 56.0]], "symbols": "Cl Cl Ca Ca Cl Cl Cl Cl Ca Ca Cl Cl Cl Cl Ca Ca Cl Cl Cl Cl Ca Ca Cl Cl Cl Cl Ca Ca Cl Cl Cl Cl Ca Ca Cl Cl Cl Cl Ca Ca Cl Cl Cl Cl Ca Ca Cl Cl Cl Cl Ca Ca Cl Cl Cl Cl Ca Ca Cl Cl O Mo O O O O Mo O O Mo O O O O Mo O O Mo O O O O Mo O O Mo O O O O Mo O O Mo O O O O Mo O O Mo O O O O Mo O O Mo O O O O Mo O O Mo O O O O Mo O O Mo O O O O Mo O O Mo O O O O Mo O O Mo O O O O Mo O O Mo O O O O Mo O O Mo O O O O Mo O O Mo O O O O Mo O O Mo O O O O Mo O", "substrate_atoms": 60, "positions_from_the_learned_potential_A": [[8.28, 4.21, 7.16], [2.07, 0.99, 8.3], [8.28, 8.3, 8.96], [2.07, 3.8, 8.78], [2.07, 6.58, 9.25], [8.28, 3.45, 10.63], [8.28, 8.75, 11.58], [2.07, 5.68, 13.05], [0.0, 3.91, 13.33], [2.07, 8.4, 13.33], [2.07, 2.15, 13.61], [0.0, 8.19, 15.11], [0.0, 4.31, 16.04], [2.07, 1.39, 17.53], [0.0, 8.59, 17.81], [2.07, 4.1, 17.81], [2.07, 6.82, 18.09], [0.0, 3.9, 19.59], [0.0, 0.02, 20.51], [2.07, 6.06, 22.01], [0.0, 4.29, 22.29], [2.07, 8.78, 22.29], [2.07, 2.53, 22.57], [8.25, 8.37, 23.99], [8.15, 4.73, 24.92], [1.73, 1.57, 26.05], [8.26, 8.48, 26.81], [2.06, 4.34, 26.52], [2.33, 7.21, 26.76], [0.25, 4.9, 28.3], [4.14, 4.21, 7.16], [6.21, 0.99, 8.3], [4.14, 8.3, 8.96], [6.21, 3.8, 8.78], [6.21, 6.58, 9.25], [4.14, 3.45, 10.63], [4.14, 8.75, 11.58], [6.21, 5.68, 13.05], [4.14, 3.91, 13.33], [6.21, 8.4, 13.33], [6.21, 2.15, 13.61], [4.14, 8.19, 15.11], [4.14, 4.31, 16.04], [6.21, 1.39, 17.53], [4.14, 8.59, 17.81], [6.21, 4.1, 17.81], [6.21, 6.82, 18.09], [4.14, 3.9, 19.59], [4.14, 0.02, 20.51], [6.21, 6.06, 22.01], [4.14, 4.29, 22.29], [6.21, 8.78, 22.29], [6.21, 2.53, 22.57], [4.17, 8.71, 24.03], [4.27, 4.63, 24.93], [6.55, 1.62, 26.6], [4.11, 0.4, 26.8], [6.22, 4.37, 26.95], [5.9, 7.14, 27.02], [3.9, 3.08, 27.99], [2.99, 1.59, 48.84], [3.1, 1.77, 47.19], [3.83, 3.34, 47.0], [1.3, 2.41, 46.68], [4.59, 5.06, 44.88], [2.07, 4.14, 44.59], [2.81, 5.7, 44.39], [2.9, 5.87, 42.73], [3.72, 3.19, 42.16], [3.63, 3.01, 40.5], [4.57, 5.02, 40.31], [2.12, 4.17, 40.01], [3.79, 3.31, 38.21], [1.33, 2.46, 37.91], [2.27, 4.47, 37.72], [2.18, 4.28, 36.06], [3.01, 1.6, 35.44], [3.1, 1.77, 33.79], [3.85, 3.32, 33.59], [1.31, 2.42, 33.3], [4.58, 5.01, 31.56], [2.08, 4.06, 31.03], [2.81, 5.65, 31.0], [3.11, 5.89, 29.38], [4.65, 5.17, 48.84], [4.75, 5.35, 47.19], [5.48, 6.92, 47.0], [2.95, 5.99, 46.68], [6.25, 8.64, 44.88], [3.72, 7.72, 44.59], [4.46, 0.32, 44.39], [4.55, 0.49, 42.73], [5.38, 6.77, 42.16], [5.29, 6.59, 40.5], [6.23, 8.6, 40.31], [3.77, 7.75, 40.01], [5.44, 6.89, 38.21], [2.98, 6.04, 37.91], [3.93, 8.05, 37.72], [3.84, 7.87, 36.06], [4.67, 5.18, 35.44], [4.75, 5.35, 33.78], [5.48, 6.92, 33.57], [2.95, 5.97, 33.27], [6.24, 8.66, 31.44], [3.73, 7.7, 31.24], [4.45, 0.27, 30.94], [4.51, 0.31, 29.24], [6.31, 8.76, 48.84], [6.41, 8.94, 47.19], [7.14, 1.54, 47.0], [4.61, 0.61, 46.68], [7.91, 3.26, 44.88], [5.38, 2.34, 44.59], [6.12, 3.9, 44.39], [6.21, 4.08, 42.73], [7.04, 1.39, 42.16], [6.95, 1.21, 40.5], [7.89, 3.23, 40.31], [5.43, 2.37, 40.01], [7.1, 1.52, 38.21], [4.64, 0.67, 37.91], [5.59, 2.68, 37.72], [5.5, 2.49, 36.06], [6.33, 8.77, 35.44], [6.39, 8.93, 33.78], [7.13, 1.52, 33.56], [4.6, 0.61, 33.25], [7.91, 3.25, 31.33], [5.38, 2.3, 31.08], [6.1, 3.87, 31.01], [6.05, 4.21, 29.36], [7.97, 3.38, 48.84], [8.07, 3.56, 47.19], [0.51, 5.13, 47.0], [6.27, 4.2, 46.68], [1.28, 6.85, 44.88], [7.04, 5.93, 44.59], [7.78, 7.49, 44.39], [7.87, 7.66, 42.73], [0.41, 4.98, 42.16], [0.32, 4.8, 40.5], [1.26, 6.81, 40.31], [7.09, 5.96, 40.01], [0.47, 5.1, 38.21], [6.3, 4.25, 37.91], [7.24, 6.26, 37.72], [7.15, 6.08, 36.06], [7.98, 3.39, 35.44], [8.09, 3.55, 33.79], [0.51, 5.13, 33.58], [6.3, 4.2, 33.22], [1.28, 6.81, 31.45], [7.02, 6.0, 31.05], [7.81, 7.53, 30.97], [7.99, 7.88, 29.31], [1.34, 6.96, 48.84], [1.44, 7.15, 47.19], [2.17, 8.72, 47.0], [7.93, 7.78, 46.68], [2.94, 1.47, 44.88], [0.41, 0.55, 44.59], [1.15, 2.11, 44.39], [1.24, 2.28, 42.73], [2.07, 8.57, 42.16], [1.98, 8.39, 40.5], [2.92, 1.43, 40.31], [0.46, 0.58, 40.01], [2.13, 8.69, 38.21], [7.96, 7.84, 37.91], [0.61, 0.88, 37.72], [0.53, 0.7, 36.06], [1.35, 6.98, 35.44], [1.42, 7.13, 33.78], [2.15, 8.7, 33.56], [7.91, 7.76, 33.23], [2.94, 1.45, 31.35], [0.42, 0.56, 31.28], [1.14, 2.08, 30.85], [1.13, 1.99, 29.18]], "relaxed_positions_A": [[8.28, 4.21, 7.16], [2.07, 0.99, 8.3], [8.28, 8.3, 8.96], [2.07, 3.8, 8.78], [2.07, 6.58, 9.25], [8.28, 3.45, 10.63], [8.28, 8.75, 11.58], [2.07, 5.68, 13.05], [0.0, 3.91, 13.33], [2.07, 8.4, 13.33], [2.07, 2.15, 13.61], [0.0, 8.19, 15.11], [0.0, 4.31, 16.04], [2.07, 1.39, 17.53], [0.0, 8.59, 17.81], [2.07, 4.1, 17.81], [2.07, 6.82, 18.09], [0.0, 3.9, 19.59], [0.0, 0.02, 20.51], [2.07, 6.06, 22.01], [0.0, 4.29, 22.29], [2.07, 8.78, 22.29], [2.07, 2.53, 22.57], [8.24, 8.36, 24.02], [8.12, 4.75, 24.96], [1.69, 1.58, 26.13], [8.23, 8.45, 26.73], [2.05, 4.34, 26.47], [2.31, 7.22, 26.86], [0.27, 4.84, 28.36], [4.14, 4.21, 7.16], [6.21, 0.99, 8.3], [4.14, 8.3, 8.96], [6.21, 3.8, 8.78], [6.21, 6.58, 9.25], [4.14, 3.45, 10.63], [4.14, 8.75, 11.58], [6.21, 5.68, 13.05], [4.14, 3.91, 13.33], [6.21, 8.4, 13.33], [6.21, 2.15, 13.61], [4.14, 8.19, 15.11], [4.14, 4.31, 16.04], [6.21, 1.39, 17.53], [4.14, 8.59, 17.81], [6.21, 4.1, 17.81], [6.21, 6.82, 18.09], [4.14, 3.9, 19.59], [4.14, 0.02, 20.51], [6.21, 6.06, 22.01], [4.14, 4.29, 22.29], [6.21, 8.78, 22.29], [6.21, 2.53, 22.57], [4.18, 8.72, 24.09], [4.28, 4.62, 24.96], [6.55, 1.61, 26.79], [4.08, 0.41, 26.77], [6.2, 4.37, 26.94], [5.86, 7.14, 27.16], [3.85, 3.14, 28.08], [3.0, 1.57, 48.82], [3.1, 1.75, 47.17], [3.83, 3.32, 46.98], [1.3, 2.39, 46.66], [4.6, 5.04, 44.86], [2.07, 4.12, 44.57], [2.81, 5.68, 44.37], [2.9, 5.85, 42.71], [3.73, 3.17, 42.14], [3.64, 2.99, 40.48], [4.57, 5.0, 40.29], [2.12, 4.15, 39.98], [3.79, 3.29, 38.19], [1.33, 2.44, 37.89], [2.27, 4.45, 37.7], [2.19, 4.27, 36.04], [3.01, 1.58, 35.42], [3.11, 1.76, 33.76], [3.86, 3.31, 33.58], [1.33, 2.41, 33.29], [4.59, 5.01, 31.56], [2.08, 4.06, 31.08], [2.81, 5.64, 31.01], [3.11, 5.88, 29.39], [4.65, 5.16, 48.82], [4.76, 5.34, 47.17], [5.49, 6.91, 46.98], [2.96, 5.98, 46.66], [6.25, 8.63, 44.86], [3.73, 7.71, 44.57], [4.47, 0.3, 44.37], [4.56, 0.48, 42.71], [5.38, 6.76, 42.14], [5.29, 6.58, 40.48], [6.23, 8.59, 40.29], [3.78, 7.74, 39.98], [5.45, 6.88, 38.19], [2.99, 6.03, 37.89], [3.93, 8.04, 37.7], [3.84, 7.85, 36.04], [4.67, 5.17, 35.42], [4.77, 5.36, 33.76], [5.49, 6.92, 33.57], [2.96, 5.97, 33.27], [6.25, 8.65, 31.45], [3.73, 7.7, 31.26], [4.46, 0.27, 30.97], [4.45, 0.34, 29.28], [6.31, 8.74, 48.82], [6.41, 8.92, 47.17], [7.14, 1.53, 46.98], [4.61, 0.6, 46.66], [7.91, 3.25, 44.86], [5.38, 2.33, 44.57], [6.12, 3.89, 44.37], [6.21, 4.06, 42.71], [7.04, 1.38, 42.14], [6.95, 1.2, 40.48], [7.89, 3.21, 40.29], [5.43, 2.36, 39.98], [7.1, 1.5, 38.19], [4.64, 0.65, 37.89], [5.59, 2.66, 37.7], [5.5, 2.48, 36.04], [6.33, 8.75, 35.42], [6.41, 8.94, 33.76], [7.15, 1.54, 33.57], [4.63, 0.6, 33.27], [7.91, 3.25, 31.46], [5.39, 2.28, 31.14], [6.11, 3.86, 31.03], [6.1, 4.14, 29.38], [7.97, 3.36, 48.82], [8.07, 3.55, 47.17], [0.52, 5.11, 46.98], [6.27, 4.18, 46.66], [1.28, 6.83, 44.86], [7.04, 5.91, 44.57], [7.78, 7.47, 44.37], [7.87, 7.65, 42.71], [0.41, 4.96, 42.14], [0.32, 4.78, 40.48], [1.26, 6.8, 40.29], [7.09, 5.94, 39.98], [0.48, 5.08, 38.19], [6.3, 4.24, 37.89], [7.25, 6.25, 37.7], [7.16, 6.06, 36.04], [7.99, 3.37, 35.42], [8.09, 3.55, 33.76], [0.53, 5.12, 33.57], [6.3, 4.21, 33.25], [1.29, 6.82, 31.47], [7.03, 5.98, 31.06], [7.81, 7.52, 30.97], [8.0, 7.86, 29.32], [1.34, 6.95, 48.82], [1.44, 7.13, 47.17], [2.17, 8.7, 46.98], [7.93, 7.77, 46.66], [2.94, 1.46, 44.86], [0.41, 0.54, 44.57], [1.15, 2.1, 44.37], [1.24, 2.27, 42.71], [2.07, 8.55, 42.14], [1.98, 8.37, 40.48], [2.92, 1.42, 40.29], [0.46, 0.56, 39.98], [2.13, 8.67, 38.19], [7.96, 7.82, 37.89], [0.62, 0.87, 37.7], [0.53, 0.68, 36.04], [1.36, 6.96, 35.42], [1.44, 7.14, 33.76], [2.17, 8.7, 33.57], [7.93, 7.76, 33.25], [2.96, 1.44, 31.46], [0.42, 0.54, 31.33], [1.15, 2.08, 30.95], [1.15, 2.03, 29.29]], "largest_force_eV_per_A": 0.04}, "notes_on_the_results": {"warnings": ["The joined cell has rearranged, moving an atom of Cl in CaCl₂ by 1.3 Å, and another search could end elsewhere.", "Alone, the slab of CaCl₂ has rearranged, moving an atom of Cl by 1.3 Å, much as in the joined cell. Its bare levels are that slab's, and the work is measured against it."]}, "run_times": ["structure search with the learned potential PET-MAD and D3 (180 atoms): 457 s on 16 vCPUs (AMD EPYC).", "r²SCAN+rVV10 potentials and edges of a bulk crystal in our DFT code, 2 runs (6 to 16 atoms): 4 to 6 s each on 16 vCPUs (AMD EPYC).", "HSE06 band edges of a bulk crystal in our DFT code, 2 runs (6 to 16 atoms): 8 to 13 s each on 16 vCPUs (AMD EPYC, Intel Xeon).", "r²SCAN+rVV10 relaxation of a slab in our DFT code, 3 runs (60 to 180 atoms): 25 to 562 s each on 16 vCPUs (Intel Xeon).", "r²SCAN+rVV10 single point of a slab in our DFT code (180 atoms): 211 s on 60 vCPUs (Intel Xeon).", "r²SCAN+rVV10 single point of a slab in our DFT code, 2 runs (60 to 120 atoms): 55 to 167 s each on 16 vCPUs (Intel Xeon)."]}